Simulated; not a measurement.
{"film": "amorphous Ga–Zn oxide (Ga:Zn = 1:2)", "defect": "an added O₂ molecule", "method": "Plane-wave PAW DFT in our DFT code, at the one k-point (¼, ¼, ¼) and at the film's own fixed lattice. r²SCAN found the structures, with the middle of a smooth cutoff at 330 eV in the searches and then at 540 eV. HSE06, DD-PBE0 and HISS are single points at those structures, at 510 eV. DD-PBE0 has 1/ε∞ = 0.302 of exact exchange, by the film's calculated ε∞, and HISS is a double range-separated hybrid. An even number of electrons was relaxed without spin, and then tested for a lower magnetic state in r²SCAN, but not in the hybrids. \"HSE06, relaxed\" is no single point, but has each structure converged again in HSE06. At each charge DFT relaxed starting structures about the site. Where a first round of those gave a form of the wanted sort, with an even number of electrons, a learned potential proposed more. The lowest form of that sort was taken, which needn't be the lowest in the cell. Where hops were searched, it then settled, step by step, into any lower minimum that it reaches with its charge kept, either over less than 0.2 eV or, if that minimum is no hop away, by a way no higher than its lowest hop. The film wasn't annealed about it. The two added O stay bonded: as a molecule at 0, a superoxide at −1 and a peroxide at −2. Unlike other even forms, the molecule was relaxed with spin, as a triplet, and has to keep at least 1.4 of its spin of 2 on its own atoms. Two separate added O may lie lower, and so may the charge −4, as two oxide ions. The first starts lay within about 3.5 Å of the chosen O, and were followed wherever they relaxed to. No dispersion correction was added, which would lower a molecule's energy in the film. Its turning and rattling are treated as harmonic vibrations, which is crude in a wide void. A hop moves the defect by over 1.5 Å, or changes which anions are bonded to each other. It keeps its charge all the way, and in r²SCAN has a barrier back of at least 0.15 eV. Ways on which the charge leaves for a band weren't aimed at, and don't count. A hop may only cross the void that it's in, and leaving that can take several times as much, so the lowest doesn't show how mobile it is. It starts beside its cell's widest void, so the barriers to leaving that are probably higher than those between narrower places. Only the triplet's moves to other voids were aimed at, and at most sites only to those in which the molecule has at least 1.6 of its spin. That shuts out narrow voids, and any where it shares its spin with the film's O. A way counts if it keeps 1.4 at every minimum, though it may have less at a saddle. Splitting, or bonding to the film's O as a singlet, may be easier. A hop's barrier is r²SCAN's highest saddle over the start, with no zero-point energy or correction for images. Where it has several, those within 0.1 eV of that one were tested too, and some lower ones, as where its prefactor is large. Its rate adds the waiting time over any of them that lengthens the wait by a quarter or more in some method. An untested one may still be the slowest. A rate is along that one way, and counts no time in any minimum but the start. A hop's end may fall further. A single hop may be undone, so these aren't the activation energies of diffusion. Rates are from harmonic transition-state theory with quantum modes and no thermal expansion, times Skodje and Truhlar's tunnelling factor for a parabolic barrier. A prefactor is one saddle's rate divided by exp(−barrier/kT), so it includes the zero-point energy, which the barrier leaves out. Every method's rate has r²SCAN's prefactor, in which any other mode within 15 cm⁻¹ of zero counts as 15. A hop is a site's lowest of its sort in r²SCAN, even where the defect would sooner ionise. A site has no value where none of that sort was converged, and may have none where its search suggests a lower one, so those that have one needn't be typical. Nor has it one in a method in which the hop is shallow, with a filled level at its start or a counted saddle over the conduction edge or within 0.3 eV of it. Of a site's hops that end with the same sort of bonds among anions, only the lowest counts, and none does where a lower way was left unjoined. Two sites that lead to one form and hop count once. Each quantity is over the sites that have it in all the methods shown, if there are at least four, and a method that lacks over a fifth of its sites isn't shown. Any groups are by the metals about the defect's anion at the start.", "film's_making": "The film is modelled by 7 cubic, periodic and stoichiometric cells of 156 atoms, with no surface and no hydrogen of their own. A learned potential cooled each from a melt, at 30 K/ps from 1,900 to 700 K, at no pressure. Most compositions were cooled more slowly, but those like this one then tend to crystallise. 1 more of this film's cells was dropped for beginning to crystallise. r²SCAN relaxed the cells to zero pressure, though a cube keeps a shear stress of about 1 GPa, and aged them: it put a vacancy (neutral, and +2) or a proton at each O, or a hydride beside each metal atom, relaxed, undid that and relaxed again, and kept any form that was over 0.04 eV lower with no O–O or metal–metal bond. A wider search can still find lower ones. A sputtered or ALD film isn't made so, and its structure may differ.", "known_errors": {"hops": "At 14 sites of seven such defects in two compositions, r²SCAN's search was repeated with about twice the starts and paths. Two, of F and Cl in an O's place, found lower starts and hadn't ended. Of the others' 14 lowest barriers, eight stayed within 0.05 eV, and six fell, by 3 to 23%, so a lower hop is often missed. Converged again in cells four times as large, in r²SCAN at the lower cutoff, 13 barriers moved by 0.06 eV (root mean square; 4% of their mean), and one of them by about 20%. Another, which moves 26 atoms, didn't converge there. At the same structures, 94 r²SCAN barriers, none of them O₂'s, differed in VASP by 0.05 eV (root mean square; 4% of their mean), and the oxide ion's by 9%. Against the RPA at the same structures, 131 barriers of F, Cl, N₂ and the oxide ion differed by 8% in r²SCAN, 4% in HSE06, 5% in DD-PBE0 and 14% in HISS (root mean squares, over their mean of 1.3 eV). These defects' prefactors weren't tested, and nor was the harmonic approximation."}, "lab_check": {"hops": "We know of no measured barrier or rate that is surely this defect's, so these values are unchecked."}, "density_g/cm³": 5.14, "sites": "7 in 7 cells, each an O that was chosen beside its cell's widest void", "of_which_are_in_a_lower_form_of_their_cell,_to_which_the_defect_led,_and_needn't_be_typical": 1, "sites_at_which_a_hop_was_found,_by_charge": {"0": 5}, "the barrier of the lowest hop found at charge 0 (O₂ moves to another place), in eV": {"sites": 5, "mean": {"r²SCAN": 1.35, "HSE06": 1.53, "DD-PBE0": 1.54, "HISS": 1.58, "HSE06, relaxed": 1.51}, "standard_deviation": {"r²SCAN": 0.54, "HSE06": 0.69, "DD-PBE0": 0.73, "HISS": 0.8, "HSE06, relaxed": 0.65}, "least": {"r²SCAN": 0.86, "HSE06": 0.9, "DD-PBE0": 0.89, "HISS": 0.89, "HSE06, relaxed": 0.94}, "most": {"r²SCAN": 2.27, "HSE06": 2.67, "DD-PBE0": 2.74, "HISS": 2.89, "HSE06, relaxed": 2.59}, "note": "Those that have it needn't be typical. At 5 of them, in some method and with electrons at the conduction edge, the defect may sooner change its charge."}, "log10 of the rate per second of the lowest hop found at charge 0 (O₂ moves to another place), at 100 °C": {"sites": 5, "mean": {"r²SCAN": -6.4, "HSE06": -9.0, "DD-PBE0": -9.1, "HISS": -9.5, "HSE06, relaxed": -8.7}, "standard_deviation": {"r²SCAN": 7.8, "HSE06": 9.8, "DD-PBE0": 10.3, "HISS": 11.2, "HSE06, relaxed": 9.2}}, "log10 of the rate per second of the lowest hop found at charge 0 (O₂ moves to another place), at 250 °C": {"sites": 5, "mean": {"r²SCAN": -1.2, "HSE06": -3.0, "DD-PBE0": -3.1, "HISS": -3.4, "HSE06, relaxed": -2.8}, "standard_deviation": {"r²SCAN": 5.8, "HSE06": 7.2, "DD-PBE0": 7.5, "HISS": 8.2, "HSE06, relaxed": 6.7}}, "log10 of the rate per second of the lowest hop found at charge 0 (O₂ moves to another place), at 400 °C": {"sites": 5, "mean": {"r²SCAN": 1.7, "HSE06": 0.3, "DD-PBE0": 0.2, "HISS": 0.0, "HSE06, relaxed": 0.4}, "standard_deviation": {"r²SCAN": 4.7, "HSE06": 5.7, "DD-PBE0": 6.0, "HISS": 6.5, "HSE06, relaxed": 5.4}}}